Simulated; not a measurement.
{"formula": "LiMg2AtO6", "space_group": "R3", "property": "Bader charges", "method": {"name": "r²SCAN, with Bader's analysis of the density", "program": "our DFT code", "known_error": "In our tests on over 100 crystals, our DFT code's and VASP's mean charges of an element differed by 0.01 e in the median, and by about 0.3 e at most, in perchlorates, where our DFT code's match a calculation with all the electrons."}, "notes": ["A Bader charge is not an oxidation state: in a salt it's usually smaller, and in an alloy it also counts how the atoms share the space.", "Our own script averages the atoms' charges, and gives any maximum of the density on a bond between two like atoms of a non-metal or metalloid to those atoms.", "The values leave out spin–orbit coupling.", "The remaining notes are on the crystal's structure and ground state.", "Nearly all the compounds of At from which the hull is built are copies of like elements' compounds, so a missing competing phase is likelier than usual.", "Spin–orbit coupling, left out unless a result names it, is strong in At. In our r²SCAN tests it raised four astatides' formation energies by 0.2 eV per At atom, lowered KAtF₄'s by as much, and narrowed the astatides' gaps by up to 0.9 eV.", "The gap in r²SCAN is typically 20 to 30% too narrow, by our tests."], "structure": {"cell": {"a": 5.239, "c": 14.302}, "sites": [["Li", "3a", 0, 0, 0], ["Mg", "3a", 0, 0, 0.2217], ["Mg", "3a", 0, 0, 0.7306], ["At", "3a", 0, 0, 0.5293], ["O", "9b", 0.0175, 0.3263, 0.1265], ["O", "9b", 0.0456, 0.6779, 0.286]], "relaxed_in": "r²SCAN", "starting_structure": "a guess, made by putting other elements into another crystal's structure, with its cell estimated from like compounds, by learned potentials and a fit to DFT's volumes"}, "values": {"mean_charges_e": {"Li": 0.91, "Mg": 1.76, "At": 3.28, "O": -1.29}, "mean_basin_volumes_Å3": {"Li": 3.3, "Mg": 4.8, "At": 11.3, "O": 14.9}}, "ground_state": {"method": "r²SCAN", "program": "our DFT code", "energy_above_hull_meV_per_atom": 80, "magnetic_order": "none"}, "run_times": {"this_property": ["Our DFT code, r²SCAN single point with Bader charges (10 atoms, 7×7×7 k-mesh): 26 s on 4 vCPUs (Intel Xeon)."]}}